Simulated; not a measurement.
{"material": "P6/mmm YSi₂(10-11) on P2₁/m ZrSe₃(001)", "family": "metals on semiconductors and insulators", "design": {"substrate": "ZrSe3", "film": "YSi2 P6/mmm", "fit": 1}, "method": "One abrupt interface between two stoichiometric slabs in vacuum, at 0 K, with the film strained to the substrate. Indices are on the axes of each space group's standard setting. Each crystal was relaxed beforehand in r²SCAN+rVV10 in VASP. The learned potential PET-MAD ranked its faces and endings, and with D3 chose the arrangement, and but for magnetic metals and some other magnets set the film's thinning and inner displacements and each slab's far face, which DFT holds as they are. r²SCAN+rVV10 in our DFT code (PAW, 480 eV, dipole correction) relaxed up to 6 Å on each side of the interface, and the same atoms of each slab alone, for up to three pairs of endings. The values are those of the pair with the highest work of separation less the cost of its two cuts, which is the potential's less what the bare slabs gain in DFT. Band edges are those of the unstrained bulk crystals in HSE06, plus any spin–orbit shift from r²SCAN in VASP, lined up by the atoms' potentials in each slab's middle, and followed to the interface along any field there.", "check_against_measurements": {"summary": "The barriers were compared with published measurements on 249 pairs, whatever face was measured and with a pair's two barriers related by its measured gap, and were 0.45 eV off for electrons and 0.53 for holes (root mean square), with the largest misses on wide gaps. Their differences between two substrates under one metal beat predicting none, though for electrons only narrowly without the gaps of over 5 eV, but those between two metals on one substrate didn't: they were 0.44 eV off against 0.38, though 70% of those measured at 0.2 eV or more had the right sign. The works were compared with those of 62 pairs, mostly from liquid drops on ceramics or glass and then raised by 28% (the median by which the solid metals' calculated surface energies exceed their liquids' measured surface tensions), and were 0.76 J/m² too high on average, most of all on nitrides, SiC and diamond, and their differences were worse than predicting none (1.04 against 0.54 J/m²). The dipole is unchecked. Where two metals' barriers were calculated to differ by 0.65 eV or more, the measured difference was typically a third of that, so a ranking of metals is the calculation's, and may not hold in real contacts. The 25 electron barriers that were calculated at 0.6 eV or less, with 1.5 eV or more for holes, were 0.5 eV too low on average. About a fifth of the library was added after this comparison: most of its magnets, ordered alloys and semimetals, every crystal of over 24 atoms, and those with Pr, Nd or a noble gas. Eleven electron barriers with those metals, seven of them Cr's, were then 0.77 eV off, or 0.43 without Cr on BN, which was 2.2 eV too low. Three more were stopped unfinished.", "properties": {"electron barrier": {"bar": "missed, with an error in a change of substrate of 0.63 eV, against a bar of 0.40 and 1.31 for predicting no change", "least_change_taken_as_resolved": "0.65 eV"}, "hole barrier": {"bar": "missed, with an error in a change of substrate of 0.80 eV, against a bar of 0.40 and 1.71 for predicting no change", "least_change_taken_as_resolved": "0.8 eV"}}, "failed": {"a barrier's change between two metals on one substrate": "an error of 0.44 eV, against a bar of 0.40 and 0.38 for predicting no change", "work of separation": "an error in a change of 1.04 J/m², against a bar of 0.45 and 0.54 for predicting no change"}}, "known_limit": "Against measurements of liquid metals on crystals with a gap, this method's works of separation did worse than predicting no change. They are those of ideal, clean faces, and can be many times the measured ones, above all on diamond, SiC and nitrides.", "warnings": ["Nothing tests how far the two crystals would react in time, or whether this interface could be grown. Other faces, endings or oxygen contents can give very different values."], "caution": "Some of these results are doubtful; see the notes after them.", "substrate": {"formula": "ZrSe3", "space_group": "P2_1/m", "lattice_lengths_A": [5.418, 3.761, 9.544], "face": "(001)", "cells_in_the_ending": 1, "outer_planes_before_relaxing": "Se₂, Zr at 1.7 Å, Se at 2.6 Å", "on_the_relaxed_bare_face": "each element's outermost atom lies at a depth of 0.0 Å for Se and 1.6 Å for Zr", "hse06_gap_eV": 0.95, "r2scan_rvv10_gap_without_spin_orbit_coupling_eV": 0.56, "spin_orbit_coupling_included": true, "bare_ionisation_energy_eV": 5.71, "bare_electron_affinity_eV": 4.76}, "film": {"formula": "YSi2", "space_group": "P6/mmm", "lattice_lengths_A": [4.067, 4.067, 3.975], "face": "(10-11)", "cells_in_the_ending": 1, "outer_planes_before_relaxing": "Si, Y at 0.4 Å, Si at 0.9 Å, Si at 2.6 Å", "on_the_relaxed_bare_face": "each element's outermost atom lies at a depth of 0.0 Å for Si and 0.8 Å for Y", "note": "The lattice lengths are the unstrained crystal's, and the bare levels the strained film's.", "bare_work_function_eV": 4.13}, "fit": "4 cells of YSi₂(10-11) on 4 of ZrSe₃(001), with [11-2-3] along [100], in 81.5 Å² and 156 atoms; the film is strained by −0.9% and −4.8% in the plane and +2.9% along its normal", "values": {"electron_barrier_eV": 0.06, "hole_barrier_eV": 0.88, "work_of_separation_J_per_m2": 0.74, "shortest_distance_across_A": 2.45, "interface_dipole_eV": -0.69}, "standard_errors": {"electron_barrier_eV": 0.2, "hole_barrier_eV": 0.2, "interface_dipole_eV": 0.2}, "definitions": {"electron_barrier_eV": "The substrate's conduction edge less the Fermi level.", "hole_barrier_eV": "The Fermi level less the substrate's valence edge.", "work_of_separation_J_per_m2": "The energy to part the interface into two relaxed slabs, with the film still strained.", "shortest_distance_across_A": "The shortest distance between an atom of the substrate and one of the film.", "interface_dipole_eV": "How far joining raises the film's levels against the substrate's, from where a common vacuum level puts them.", "standard_errors": "Rough allowances for tied endings, a field in a slab, charge in r²SCAN's bands or a semimetal's gap on the k-mesh. They aren't statistical, and leave out the method's own error."}, "search": ["the learned potential PET-MAD, with D3's dispersion, relaxed 32 placings, and has a work of separation of 0.82 J/m² for this one", "ZrSe₃ ends, before relaxing and in one cell of its face, in Se₂, Zr at 1.7 Å, Se at 2.6 Å", "YSi₂ ends, before relaxing and in one cell of its face, in Si, Y at 0.4 Å, Si at 0.9 Å, Si at 2.6 Å"], "other_endings": [], "bonding": "shortest distance across 2.45 Å (Si–Se, the film's atom first); contacts within 1.17 times their covalent radii and 0.7 Å of both atoms' shortest: Si–Se 2.5 per nm² at 2.45 Å, Y–Se 7.4 per nm² at 2.88–3.06 Å", "structure": {"cell_A": [[0.0, 5.418, 0.0], [-15.044, 0.0, 0.0], [0.0, 0.0, 53.76]], "symbols": "Se Se Zr Se Se Zr Se Se Se Se Zr Se Se Zr Se Se Se Se Zr Se Se Zr Se Se Se Se Zr Se Se Zr Se Se Se Se Zr Se Se Zr Se Se Se Se Zr Se Se Zr Se Se Se Se Zr Se Se Zr Se Se Se Se Zr Se Se Zr Se Se Se Se Zr Se Se Zr Se Se Se Se Zr Se Se Zr Se Se Se Se Zr Se Se Zr Se Se Se Se Zr Se Se Zr Se Se Si Y Si Si Y Si Si Y Si Si Y Si Si Y Si Si Y Si Si Y Si Si Y Si Si Y Si Si Y Si Si Y Si Si Y Si Si Y Si Si Y Si Si Y Si Si Y Si Si Y Si Si Y Si Si Y Si Si Y Si", "substrate_atoms": 96, "positions_from_the_learned_potential_A": [[-10.34, 5.23, 7.17], [-10.35, 2.16, 7.2], [-8.47, 0.98, 8.82], [-8.46, 3.69, 9.8], [-10.34, 0.98, 10.8], [-10.34, 3.69, 11.79], [-8.46, 2.49, 13.39], [-8.46, 4.84, 13.45], [-10.34, 1.06, 16.63], [-10.34, 3.41, 16.68], [-8.46, 2.21, 18.29], [-8.46, 4.92, 19.26], [-10.34, 2.21, 20.28], [-10.34, 4.92, 21.25], [-8.46, 3.72, 22.85], [-8.46, 0.66, 22.91], [-10.34, 2.29, 26.09], [-10.34, 4.64, 26.15], [-8.46, 3.45, 27.75], [-8.47, 0.73, 28.78], [-10.34, 3.44, 29.74], [-10.32, 0.73, 30.78], [-8.41, 4.82, 32.31], [-8.44, 2.08, 32.33], [-6.58, 5.23, 7.17], [-6.59, 2.16, 7.2], [-4.7, 0.98, 8.82], [-4.7, 3.69, 9.8], [-6.58, 0.98, 10.8], [-6.58, 3.69, 11.79], [-4.7, 2.49, 13.39], [-4.7, 4.84, 13.45], [-6.58, 1.06, 16.63], [-6.58, 3.41, 16.68], [-4.7, 2.21, 18.29], [-4.7, 4.92, 19.26], [-6.58, 2.21, 20.28], [-6.58, 4.92, 21.25], [-4.7, 3.72, 22.85], [-4.7, 0.66, 22.91], [-6.58, 2.29, 26.09], [-6.58, 4.64, 26.15], [-4.7, 3.45, 27.75], [-4.68, 0.74, 28.77], [-6.58, 3.44, 29.71], [-6.56, 0.75, 30.73], [-4.73, 4.75, 32.23], [-4.69, 2.05, 32.35], [-2.82, 5.23, 7.17], [-2.83, 2.16, 7.2], [-0.94, 0.98, 8.82], [-0.94, 3.69, 9.8], [-2.82, 0.98, 10.8], [-2.82, 3.69, 11.79], [-0.94, 2.49, 13.39], [-0.94, 4.84, 13.45], [-2.82, 1.06, 16.63], [-2.82, 3.41, 16.68], [-0.94, 2.21, 18.29], [-0.94, 4.92, 19.26], [-2.82, 2.21, 20.28], [-2.82, 4.92, 21.25], [-0.94, 3.72, 22.85], [-0.94, 0.66, 22.91], [-2.82, 2.29, 26.09], [-2.82, 4.64, 26.15], [-0.94, 3.45, 27.75], [-0.94, 0.74, 28.78], [-2.82, 3.45, 29.73], [-2.81, 0.74, 30.76], [-0.93, 4.8, 32.31], [-0.9, 2.09, 32.29], [-14.1, 5.23, 7.17], [-14.11, 2.16, 7.2], [-12.23, 0.98, 8.82], [-12.22, 3.69, 9.8], [-14.11, 0.98, 10.8], [-14.1, 3.69, 11.79], [-12.22, 2.49, 13.39], [-12.22, 4.84, 13.45], [-14.1, 1.06, 16.63], [-14.1, 3.41, 16.68], [-12.22, 2.21, 18.29], [-12.22, 4.92, 19.26], [-14.1, 2.21, 20.28], [-14.1, 4.92, 21.25], [-12.22, 3.72, 22.85], [-12.22, 0.66, 22.91], [-14.1, 2.29, 26.09], [-14.1, 4.64, 26.15], [-12.22, 3.45, 27.75], [-12.2, 0.73, 28.78], [-14.1, 3.44, 29.71], [-14.09, 0.73, 30.74], [-12.22, 4.84, 32.36], [-12.25, 2.12, 32.24], [-4.07, 0.51, 46.59], [-5.17, 3.31, 45.8], [-6.25, 0.62, 45.69], [-3.01, 3.2, 43.73], [-4.11, 0.54, 43.31], [-5.18, 3.27, 42.85], [-5.8, 4.68, 41.1], [-3.11, 3.34, 40.64], [-4.18, 0.64, 40.17], [-4.8, 2.03, 38.4], [-5.85, 4.73, 38.02], [-3.16, 3.41, 37.51], [-3.64, 4.75, 35.65], [-0.94, 3.5, 35.0], [-5.76, 4.86, 34.58], [-7.84, 4.57, 46.59], [-8.93, 1.96, 45.8], [-10.02, 4.69, 45.69], [-6.77, 1.85, 43.73], [-7.87, 4.6, 43.31], [-8.94, 1.91, 42.85], [-9.56, 3.33, 41.1], [-6.87, 1.98, 40.64], [-7.94, 4.7, 40.17], [-8.52, 0.68, 38.38], [-9.6, 3.38, 38.02], [-6.92, 2.04, 37.4], [-7.4, 3.49, 35.64], [-4.73, 2.05, 35.33], [-9.64, 3.56, 34.88], [-11.6, 3.22, 46.59], [-12.69, 0.6, 45.8], [-13.78, 3.33, 45.69], [-10.53, 0.49, 43.73], [-11.63, 3.25, 43.31], [-12.7, 0.56, 42.85], [-13.32, 1.97, 41.1], [-10.63, 0.63, 40.64], [-11.71, 3.35, 40.17], [-12.32, 4.75, 38.4], [-13.38, 2.02, 38.02], [-10.68, 0.7, 37.51], [-11.17, 2.05, 35.67], [-8.47, 0.78, 34.98], [-13.28, 2.16, 34.58], [-0.31, 1.87, 46.59], [-1.41, 4.67, 45.8], [-2.49, 1.98, 45.69], [-14.29, 4.55, 43.73], [-0.35, 1.9, 43.31], [-1.42, 4.62, 42.85], [-2.04, 0.62, 41.1], [-14.4, 4.69, 40.64], [-0.42, 2.0, 40.17], [-1.0, 3.39, 38.37], [-2.09, 0.67, 38.03], [-14.44, 4.76, 37.4], [-14.91, 0.8, 35.65], [-12.25, 4.78, 35.33], [-2.1, 0.87, 34.87]], "relaxed_positions_A": [[-10.34, 5.23, 7.17], [-10.35, 2.16, 7.2], [-8.47, 0.98, 8.82], [-8.46, 3.69, 9.8], [-10.34, 0.98, 10.8], [-10.34, 3.69, 11.79], [-8.46, 2.49, 13.39], [-8.46, 4.84, 13.45], [-10.34, 1.06, 16.63], [-10.34, 3.41, 16.68], [-8.46, 2.21, 18.29], [-8.46, 4.92, 19.26], [-10.34, 2.21, 20.28], [-10.34, 4.92, 21.25], [-8.46, 3.72, 22.85], [-8.46, 0.66, 22.91], [-10.34, 2.29, 26.09], [-10.34, 4.64, 26.15], [-8.46, 3.45, 27.75], [-8.48, 0.73, 28.76], [-10.35, 3.45, 29.73], [-10.32, 0.74, 30.81], [-8.42, 4.8, 32.27], [-8.43, 2.11, 32.27], [-6.58, 5.23, 7.17], [-6.59, 2.16, 7.2], [-4.7, 0.98, 8.82], [-4.7, 3.69, 9.8], [-6.58, 0.98, 10.8], [-6.58, 3.69, 11.79], [-4.7, 2.49, 13.39], [-4.7, 4.84, 13.45], [-6.58, 1.06, 16.63], [-6.58, 3.41, 16.68], [-4.7, 2.21, 18.29], [-4.7, 4.92, 19.26], [-6.58, 2.21, 20.28], [-6.58, 4.92, 21.25], [-4.7, 3.72, 22.85], [-4.7, 0.66, 22.91], [-6.58, 2.29, 26.09], [-6.58, 4.64, 26.15], [-4.7, 3.45, 27.75], [-4.69, 0.74, 28.76], [-6.59, 3.44, 29.7], [-6.59, 0.75, 30.74], [-4.73, 4.69, 32.17], [-4.7, 2.02, 32.33], [-2.82, 5.23, 7.17], [-2.83, 2.16, 7.2], [-0.94, 0.98, 8.82], [-0.94, 3.69, 9.8], [-2.82, 0.98, 10.8], [-2.82, 3.69, 11.79], [-0.94, 2.49, 13.39], [-0.94, 4.84, 13.45], [-2.82, 1.06, 16.63], [-2.82, 3.41, 16.68], [-0.94, 2.21, 18.29], [-0.94, 4.92, 19.26], [-2.82, 2.21, 20.28], [-2.82, 4.92, 21.25], [-0.94, 3.72, 22.85], [-0.94, 0.66, 22.91], [-2.82, 2.29, 26.09], [-2.82, 4.64, 26.15], [-0.94, 3.45, 27.75], [-0.95, 0.74, 28.76], [-2.82, 3.44, 29.73], [-2.82, 0.74, 30.77], [-0.94, 4.81, 32.29], [-0.92, 2.1, 32.27], [-14.1, 5.23, 7.17], [-14.11, 2.16, 7.2], [-12.23, 0.98, 8.82], [-12.22, 3.69, 9.8], [-14.11, 0.98, 10.8], [-14.1, 3.69, 11.79], [-12.22, 2.49, 13.39], [-12.22, 4.84, 13.45], [-14.1, 1.06, 16.63], [-14.1, 3.41, 16.68], [-12.22, 2.21, 18.29], [-12.22, 4.92, 19.26], [-14.1, 2.21, 20.28], [-14.1, 4.92, 21.25], [-12.22, 3.72, 22.85], [-12.22, 0.66, 22.91], [-14.1, 2.29, 26.09], [-14.1, 4.64, 26.15], [-12.22, 3.45, 27.75], [-12.2, 0.74, 28.78], [-14.11, 3.46, 29.71], [-14.1, 0.73, 30.75], [-12.24, 4.88, 32.34], [-12.25, 2.2, 32.19], [-4.03, 0.51, 46.63], [-5.13, 3.31, 45.85], [-6.21, 0.62, 45.74], [-2.97, 3.2, 43.77], [-4.07, 0.54, 43.35], [-5.13, 3.26, 42.89], [-5.76, 4.68, 41.15], [-3.07, 3.34, 40.68], [-4.14, 0.64, 40.22], [-4.81, 2.0, 38.42], [-5.85, 4.71, 38.05], [-3.16, 3.37, 37.48], [-3.63, 4.75, 35.62], [-0.92, 3.51, 34.99], [-5.68, 4.86, 34.42], [-7.79, 4.57, 46.63], [-8.89, 1.96, 45.85], [-9.97, 4.68, 45.74], [-6.73, 1.84, 43.77], [-7.83, 4.6, 43.35], [-8.89, 1.91, 42.89], [-9.52, 3.33, 41.15], [-6.83, 1.98, 40.68], [-7.9, 4.7, 40.22], [-8.51, 0.64, 38.4], [-9.62, 3.35, 38.08], [-6.94, 2.02, 37.36], [-7.32, 3.53, 35.6], [-4.72, 2.06, 35.33], [-9.61, 3.59, 34.97], [-11.55, 3.22, 46.63], [-12.65, 0.6, 45.85], [-13.73, 3.33, 45.74], [-10.49, 0.49, 43.77], [-11.59, 3.25, 43.35], [-12.66, 0.56, 42.89], [-13.28, 1.97, 41.15], [-10.59, 0.63, 40.68], [-11.66, 3.35, 40.22], [-12.33, 4.72, 38.43], [-13.38, 2.01, 38.06], [-10.69, 0.67, 37.51], [-11.15, 2.04, 35.63], [-8.44, 0.81, 34.84], [-13.21, 2.14, 34.44], [-0.27, 1.86, 46.63], [-1.37, 4.66, 45.85], [-2.45, 1.98, 45.74], [-14.25, 4.55, 43.77], [-0.31, 1.89, 43.35], [-1.37, 4.62, 42.89], [-2.0, 0.62, 41.15], [-14.35, 4.69, 40.68], [-0.38, 1.99, 40.22], [-1.0, 3.35, 38.4], [-2.1, 0.64, 38.08], [-14.47, 4.74, 37.4], [-14.85, 0.82, 35.62], [-12.25, 4.79, 35.34], [-2.07, 0.86, 34.89]], "largest_force_eV_per_A": 0.027}, "notes_on_the_results": {"warnings": ["The Fermi level has reached r²SCAN's own conduction band, whose carriers hold it back, so the barriers are less sure. The edges are read just behind the relaxed atoms."]}, "run_times": ["structure search with the learned potential PET-MAD and D3 (156 atoms): 165 s on 16 vCPUs (AMD EPYC).", "r²SCAN+rVV10 potentials and edges of a bulk crystal in our DFT code (8 atoms): 10 s on 16 vCPUs (AMD EPYC).", "HSE06 band edges of a bulk crystal in our DFT code (8 atoms): 9 s on 16 vCPUs (AMD EPYC).", "r²SCAN+rVV10 relaxation of a slab in our DFT code, 3 runs (60 to 156 atoms): 101 to 1,726 s each on 16 vCPUs (Intel Xeon).", "r²SCAN+rVV10 single point of a slab in our DFT code, 3 runs (60 to 156 atoms): 43 to 424 s each on 16 vCPUs (Intel Xeon)."]}